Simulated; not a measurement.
{"property": "how strain changes a point defect's energies", "host": "polar Hf0.5Zr0.5O2 with its cations ordered", "formula": "HfZrO4", "defect": "C on a site of O paired with Y on a site of Zr", "symbol": "C_O–Y_Zr", "method": "Plane-wave PAW DFT, in a supercell of 144 sites with one k-point away from Γ, Gaussian smearing of 0.01 eV and no symmetry, at 0 K and without vibrations, dispersion or spin–orbit coupling. Each charge starts from its own lowest site, structure and spin, which a search of many sites, rebonded shapes and random moves had found in r²SCAN and HSE06, without strain and with an older build. HSE06 relaxed the atoms to 0.005 eV/Å without strain, and to 0.01 at each strain of the series. DD-r²SCAN and r²SCAN each moved the atoms again, without strain. Each method has its own lattice and elastic constants, and its cutoff's middle is 510 eV in HSE06, 570 eV in DD-r²SCAN and 570 eV in r²SCAN. DD-r²SCAN is a dielectric-dependent global hybrid on r²SCAN, whose 20.5% of exact exchange is the inverse of r²SCAN's optical permittivity. Each relaxed cell was searched for lower electronic states, with an open shell's net spin held. A strained one starts from the unstrained structure and magnetic order, so another form may come lower under strain. Dipoles come from the stress less the perfect supercell's, averaged over the defect's own symmetry. Charged formation energies have Kumagai and Oba's correction, with r²SCAN's static permittivity and its slope in the strain. Their dipoles take the band edge's own slope, in place of the program's estimated offset.", "known_error": "Against measurements, and as a share of their mean size, HSE06 missed the volumes of 12 dopants in Si, Ge, GaAs and diamond by 20% on average, the pressure shifts of 16 levels in Si, Ge, GaAs and InP by 19%, and the traceless dipoles of 6 defects in Si and diamond by 26%, with every clear sign right. Most of those levels' shifts are largely the band's own. No other host was checked, and so no oxide or nitride.", "definitions": "Strain and stress are positive in tension. The conventional cell's a lies along x and its b in the plane of x and y, and tensors are listed as xx, yy, zz, yz, xz and xy. The elastic dipole is minus the formation energy's slope in the strain, with the atoms' chemical potentials fixed. The relaxation volume is that energy's slope in the pressure, where 1 Å³ is 6.24 meV/GPa. It's the crystal's change of volume at a fixed number of sites. An atom's listed neighbours are only its nearest, and may leave out bonds that are over about a tenth longer. A charged defect's values depend on where its electrons go, and have the Fermi level tied to the valence band's top unless they name the conduction band. Where a strain splits either edge, dipoles and slopes take its mean, while the series takes the highest valence state and the lowest conduction one. Under biaxial strain the crystal is a film on the named plane with a free face, and under uniaxial stress a bar along the named direction with free sides, both by linear elasticity. The values hold only for the printed form and its copies under the host's symmetry. Any form on an unlike site or along an unlike bond wasn't strained, though it can lie close in energy and have slopes of the other sign.", "notes": ["By the search it can also take the charge -3, -2, +3 and +5, at which it wasn't strained.", "All the methods share a supercell and k-point that needn't have the host's symmetry. Where an unpaired electron has nearly equal orbitals to choose from, that can pick one or turn the dipole."], "host_crystal": {"space_group": "Pc", "a_b_c_Å": {"HSE06": [5.256, 5.046, 5.072], "DD-r²SCAN": [5.242, 5.034, 5.059], "r²SCAN": [5.265, 5.051, 5.078]}, "β_in_HSE06_degrees": 90.2, "volume_per_atom_Å3": {"HSE06": 11.21, "DD-r²SCAN": 11.13, "r²SCAN": 11.25}, "bulk_modulus_GPa": {"HSE06": 215, "DD-r²SCAN": 227, "r²SCAN": 214}, "elastic_constants_in_HSE06_GPa": {"C11": 370, "C12": 141, "C13": 105, "C22": 415, "C23": 132, "C25": 3, "C33": 406, "C35": 3, "C44": 95, "C46": -2, "C55": 88, "C66": 130}, "band_gap_eV": {"HSE06": 5.63, "DD-r²SCAN": 6.36, "r²SCAN": 4.47}, "gap_under_pressure_meV_per_GPa": {"HSE06": 10.9, "DD-r²SCAN": 13.5, "r²SCAN": 13.0}, "dipole_to_add_per_unit_charge_for_the_conduction_band_in_HSE06_eV": [-0.3, 3.6, 4.3, 0.0, 0.6, 0.0]}, "states": [{"charge": 2, "net_spin_μB": 1, "structure_in_HSE06": {"point_group_within_0.04_Å": "1", "in_words": "One C lies between the sites, with 2 O at 1.38 Å and 1 Hf at 2.26 Å. One Y has 6 O at 2.11 to 2.42 Å, and lies 0.24 Å from a site of Zr, which in the perfect crystal has 7 neighbours at a mean 2.16 Å. A site of O, which in the perfect crystal has 4 neighbours at a mean 2.19 Å, is empty, with 2 Hf at 2.34 to 2.38 Å, 1 Y at 2.37 Å and 1 Zr at 2.43 Å from its middle. The host's other largest moves are O by 0.34 Å. The largest moments, in μB, are 0.44 on C, 0.11 on O, 0.11 on Hf and 0.10 on O.", "nearest_atoms_Å": ["Y 0.69 -1.50 0.83", "C -0.19 1.49 -0.24", "O 1.08 1.97 -0.01", "O -1.08 2.54 -0.14", "O 1.48 -3.20 -0.14", "O 2.01 -0.25 2.01", "O -0.06 -2.43 2.69", "O -1.21 -2.28 -0.11", "Hf 1.00 1.00 -2.10", "Zr -2.18 0.95 0.86", "O -0.74 -0.04 1.99", "Hf -1.80 -1.49 -1.91", "O 2.10 -0.23 -0.67"]}, "Bader_charges_and_volumes_in_HSE06": "C +0.53 e and 9.4 Å³; Y +2.28 e and 12.0 Å³; the perfect host's Hf +2.78 e and 9.7 Å³; the perfect host's O -1.38 e and 11.9 Å³; the perfect host's Zr +2.74 e and 9.8 Å³", "elastic_dipole_eV": {"HSE06": [15.1, 17.4, 18.7, 5.3, -2.8, 1.1], "DD-r²SCAN": [15.1, 17.4, 18.4, 5.5, -3.0, 1.2], "r²SCAN": [14.5, 16.9, 17.6, 5.3, -2.7, 1.1]}, "relaxation_volume_Å3": {"HSE06": 12.7, "DD-r²SCAN": 12.0, "r²SCAN": 12.2}, "relaxation_volume_with_the_Fermi_level_at_the_conduction_band_Å3": {"HSE06": 16.2, "DD-r²SCAN": 16.3, "r²SCAN": 16.3}, "slopes_of_the_formation_energy": {"meV_per_%_of_biaxial_strain": {"(0 0 1)": {"HSE06": -216, "DD-r²SCAN": -215, "r²SCAN": -208}}, "meV_per_%_of_strain_under_uniaxial_stress": {"[1 0 0]": {"HSE06": -69, "DD-r²SCAN": -66, "r²SCAN": -63}}}}, {"charge": 1, "net_spin_μB": 0, "structure_in_HSE06": {"point_group_within_0.1_Å": "1", "in_words": "One Y has 6 O at 2.19 to 2.38 Å and 1 C at 2.61 Å, and lies 0.16 Å from a site of Zr, which in the perfect crystal has 7 neighbours at a mean 2.16 Å. One C lies between the sites, with 2 O at 1.47 to 1.48 Å, 1 Hf at 2.10 Å and 1 Hf at 2.31 Å. A site of O, which in the perfect crystal has 3 neighbours at a mean 2.10 Å, is empty, with 1 Y at 1.94 Å, 1 Zr at 2.33 Å and 1 Hf at 2.40 Å from its middle. The host's other largest moves are Hf by 0.40 Å, O by 0.33 Å and O by 0.32 Å.", "nearest_atoms_Å": ["Y -0.49 0.92 0.98", "C 0.28 -0.16 -1.27", "O -0.88 -0.09 -2.16", "O 1.33 -0.75 -2.15", "Hf -0.38 -2.12 -1.61", "O 0.81 2.04 2.34", "O -2.35 -0.14 0.19", "O -1.70 2.36 -0.32", "O -1.25 -0.11 2.88", "Hf 2.26 1.03 -1.46", "Zr 2.12 -1.82 1.05", "O 1.07 2.24 -0.25", "O -1.87 2.33 2.29"]}, "Bader_charges_and_volumes_in_HSE06": "Y +2.26 e and 12.2 Å³; C -0.08 e and 10.2 Å³", "elastic_dipole_eV": {"HSE06": [8.5, 20.2, 12.7, 2.4, 0.2, 2.1], "DD-r²SCAN": [8.5, 20.6, 13.0, 2.6, 0.2, 2.2], "r²SCAN": [8.3, 20.0, 12.6, 2.5, 0.2, 2.1]}, "relaxation_volume_Å3": {"HSE06": 9.9, "DD-r²SCAN": 9.6, "r²SCAN": 9.9}, "relaxation_volume_with_the_Fermi_level_at_the_conduction_band_Å3": {"HSE06": 11.6, "DD-r²SCAN": 11.8, "r²SCAN": 11.9}, "slopes_of_the_formation_energy": {"meV_per_%_of_biaxial_strain": {"(0 0 1)": {"HSE06": -213, "DD-r²SCAN": -214, "r²SCAN": -207}}, "meV_per_%_of_strain_under_uniaxial_stress": {"[1 0 0]": {"HSE06": -6, "DD-r²SCAN": 0, "r²SCAN": -2}}}}, {"charge": -1, "net_spin_μB": 0, "structure_in_HSE06": {"point_group_within_0.1_Å": "1", "in_words": "One Y has 6 O at 2.21 to 2.37 Å and 1 C at 2.44 Å, and lies 0.21 Å from a site of Zr, which in the perfect crystal has 7 neighbours at a mean 2.16 Å. One C has 1 O at 1.56 Å, 1 Zr at 2.11 Å, 1 Hf at 2.11 Å and 1 Hf at 2.31 Å, and lies 0.63 Å from a site of O, which in the perfect crystal has 4 neighbours at a mean 2.19 Å. The host's other largest moves are O by 0.39 Å.", "nearest_atoms_Å": ["C 0.72 0.74 0.64", "Y -0.72 -0.75 -0.64", "O 1.23 2.15 1.11", "Hf -0.75 1.58 1.90", "Zr 1.89 1.51 -0.94", "O 0.08 -2.59 -1.57", "O -1.45 -1.83 1.22", "Hf 2.14 -0.73 1.74", "O -1.92 0.62 -2.06", "O 0.81 0.20 -2.13", "O -2.21 0.56 0.60", "O -2.61 -1.85 -1.53"]}, "Bader_charges_and_volumes_in_HSE06": "Y +2.24 e and 11.8 Å³; C -1.09 e and 12.1 Å³", "elastic_dipole_eV": {"HSE06": [11.3, 8.4, 20.0, -2.2, -5.8, -1.7], "DD-r²SCAN": [12.5, 8.9, 20.9, -2.3, -6.2, -1.8], "r²SCAN": [11.6, 8.2, 19.8, -2.2, -6.0, -1.8]}, "relaxation_volume_Å3": {"HSE06": 10.1, "DD-r²SCAN": 10.3, "r²SCAN": 10.1}, "relaxation_volume_with_the_Fermi_level_at_the_conduction_band_Å3": {"HSE06": 8.4, "DD-r²SCAN": 8.1, "r²SCAN": 8.0}, "slopes_of_the_formation_energy": {"meV_per_%_of_biaxial_strain": {"(0 0 1)": {"HSE06": -82, "DD-r²SCAN": -89, "r²SCAN": -79}}, "meV_per_%_of_strain_under_uniaxial_stress": {"[1 0 0]": {"HSE06": -56, "DD-r²SCAN": -60, "r²SCAN": -55}}}}], "levels": [{"transition": "(+2/+1)", "notes": ["These charges' lowest forms are different centres, on unlike sites, along unlike axes or with their parts exchanged. So this level and its shifts hold only if the defect can move from one to the other."], "above_the_valence_band_eV": {"HSE06": 3.0, "DD-r²SCAN": 3.38, "r²SCAN": 2.21}, "growth_of_its_distance_from_the_valence_band_meV_per_GPa": {"HSE06": -17, "DD-r²SCAN": -15, "r²SCAN": -15}, "growth_of_its_distance_from_the_conduction_band_meV_per_GPa": {"HSE06": 28, "DD-r²SCAN": 28, "r²SCAN": 28}}, {"transition": "(+1/-1)", "notes": ["These charges' lowest forms are different centres, on unlike sites, along unlike axes or with their parts exchanged. So this level and its shifts hold only if the defect can move from one to the other."], "above_the_valence_band_eV": {"HSE06": 3.32, "DD-r²SCAN": 3.65, "r²SCAN": 2.48}, "growth_of_its_distance_from_the_valence_band_meV_per_GPa": {"HSE06": 1, "DD-r²SCAN": 2, "r²SCAN": 1}, "growth_of_its_distance_from_the_conduction_band_meV_per_GPa": {"HSE06": 10, "DD-r²SCAN": 11, "r²SCAN": 12}}], "agreement_of_the_methods": "Each of the defect's volumes and slopes has 3 methods. Of the 14 that aren't close to zero, they agree on every sign, and their range is a median 4% of the largest size. They agree on the order of the charges' volumes.", "series_in_HSE06": {"hydrostatic_pressure": {"volume_change_%": [-1.5, 0.0, 1.5], "pressure_GPa": [3.38, 0.0, -3.06], "band_gap_eV": [5.668, 5.627, 5.598], "charge_+2": {"change_in_formation_energy_meV": [247, 0, -262], "the_same_at_the_conduction_band_meV": [330, 0, -319], "mean_distance_from_C_to_its_2_nearest_O_Å": [1.377, 1.378, 1.379], "mean_distance_from_Y_to_its_5_nearest_O_Å": [2.21, 2.22, 2.23]}, "charge_+1": {"change_in_formation_energy_meV": [195, 0, -201], "the_same_at_the_conduction_band_meV": [237, 0, -230], "mean_distance_from_Y_to_its_6_nearest_O_Å": [2.292, 2.303, 2.313], "mean_distance_from_C_to_its_2_nearest_O_Å": [1.474, 1.475, 1.476]}, "charge_-1": {"change_in_formation_energy_meV": [210, 0, -195], "mean_distance_from_Y_to_its_6_nearest_O_Å": [2.293, 2.306, 2.319], "mean_distance_from_C_to_its_1_nearest_O_Å": [1.56, 1.564, 1.567]}, "(+2/+1)_between_different_centres_above_the_valence_band_eV": [2.945, 2.996, 3.057], "(+1/-1)_between_different_centres_above_the_valence_band_eV": [3.324, 3.316, 3.319]}, "biaxial_strain_on_(0 0 1)": {"strain_%": [-2.0, -1.0, 0.0, 1.0, 2.0], "stress_GPa": [-10.21, -4.89, 0.0, 4.36, 8.01], "volume_change_per_unit_strain": 1.42, "band_gap_eV": [5.648, 5.638, 5.627, 5.625, 5.643], "rise_of_the_valence_top_beyond_its_mean_slope_meV": [0, -1, 0, -4, -19], "charge_+2": {"change_in_formation_energy_meV": [402, 208, 0, -228, -478], "the_same_at_the_conduction_band_meV": [444, 230, 0, -232, -445], "mean_distance_from_C_to_its_2_nearest_O_Å": [1.375, 1.377, 1.378, 1.379, 1.38], "mean_distance_from_Y_to_its_5_nearest_O_Å": [2.201, 2.211, 2.22, 2.229, 2.238]}, "charge_+1": {"change_in_formation_energy_meV": [398, 205, 0, -219, -452], "the_same_at_the_conduction_band_meV": [420, 216, 0, -221, -435], "mean_distance_from_Y_to_its_6_nearest_O_Å": [2.283, 2.292, 2.303, 2.314, 2.326], "mean_distance_from_C_to_its_2_nearest_O_Å": [1.472, 1.474, 1.475, 1.476, 1.476]}, "charge_-1": {"change_in_formation_energy_meV": [163, 83, 0, -75, -126], "mean_distance_from_Y_to_its_6_nearest_O_Å": [2.286, 2.295, 2.306, 2.317, 2.33], "mean_distance_from_C_to_its_1_nearest_O_Å": [1.551, 1.558, 1.564, 1.566, 1.562]}, "(+2/+1)_between_different_centres_above_the_valence_band_eV": [2.993, 2.994, 2.996, 3.006, 3.022], "(+1/-1)_between_different_centres_above_the_valence_band_eV": [3.199, 3.255, 3.316, 3.388, 3.479]}, "uniaxial_stress_along_[1 0 0]": {"strain_%": [-1.0, 0.0, 1.0], "stress_GPa": [-3.24, 0.0, 2.98], "volume_change_per_unit_strain": 0.55, "band_gap_eV": [5.607, 5.627, 5.648], "charge_+2": {"change_in_formation_energy_meV": [64, 0, -72], "the_same_at_the_conduction_band_meV": [24, 0, -29], "mean_distance_from_C_to_its_2_nearest_O_Å": [1.376, 1.378, 1.379], "mean_distance_from_Y_to_its_5_nearest_O_Å": [2.217, 2.22, 2.223]}, "charge_+1": {"change_in_formation_energy_meV": [5, 0, -6], "the_same_at_the_conduction_band_meV": [-15, 0, 15], "mean_distance_from_Y_to_its_6_nearest_O_Å": [2.298, 2.303, 2.307], "mean_distance_from_C_to_its_2_nearest_O_Å": [1.473, 1.475, 1.477]}, "charge_-1": {"change_in_formation_energy_meV": [59, 0, -53], "mean_distance_from_Y_to_its_6_nearest_O_Å": [2.302, 2.306, 2.31], "mean_distance_from_C_to_its_1_nearest_O_Å": [1.562, 1.564, 1.566]}, "(+2/+1)_between_different_centres_above_the_valence_band_eV": [2.938, 2.996, 3.062], "(+1/-1)_between_different_centres_above_the_valence_band_eV": [3.343, 3.316, 3.293]}}, "run_times": ["HSE06 relaxation and search for lower states of the perfect supercell, in the DFT code (144 atoms): 38 s on one H100.", "HSE06 relaxation and search for lower states, in the DFT code, 3 runs (144 atoms): 37 to 42 s each on one H100.", "HSE06 relaxations and searches for lower states under strain of the perfect supercell, in the DFT code, 2 runs (144 atoms): 71 to 140 s each on one H200.", "HSE06 relaxations and searches for lower states under strain of the perfect supercell, in the DFT code (144 atoms): 72 s on one H100.", "HSE06 relaxations and searches for lower states under strain, in the DFT code, 3 runs (144 atoms): 236 to 324 s each on one H100.", "DD-r²SCAN relaxation and search for lower states of the perfect supercell, in the DFT code (144 atoms): 51 s on one H100.", "DD-r²SCAN relaxation and search for lower states, in the DFT code, 3 runs (144 atoms): 53 to 71 s each on one H100.", "r²SCAN relaxation and search for lower states of the perfect supercell, in the DFT code (144 atoms): 185 s on 8 vCPUs (AMD EPYC).", "r²SCAN relaxation and search for lower states, in the DFT code, 3 runs (144 atoms): 331 to 483 s each on 8 vCPUs (AMD EPYC 9755)."]}